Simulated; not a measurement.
{"formula": "BaSr19", "space_group": "P4/mmm", "property": "relaxed structure and formation energy", "method": {"name": "r²SCAN", "program": "dft", "known_error": "On alloys and other crystals with few anions or none in our tests, it missed measured formation enthalpies by 0.05 eV per atom and volumes by 1.5% on average. Its competing phases and elements may have used any of our builds. Put on one zero, their energies agreed within 0.13 meV per atom in nine of ten, but about one magnetic run in fifty ended in another state."}, "notes": ["A learned potential took the relaxation's first steps, and DFT finished it. No distortion of lower symmetry was looked for, except any that an order of spins or orbitals brings, so the crystal may be unstable against one.", "The hull is built from a list of measured and predicted phases of these elements, in the same method. Most of those were relaxed by a learned potential and then loosely by DFT, which in a few left the potential's cell as it was.", "The states at the Fermi level are averaged over about 0.1 eV.", "A label such as Sr1 counts that element's sites, in the structure's order.", "The formation energy is relative to bcc Ba and fcc Sr (ferromagnetic in r²SCAN, unlike the real metal; the moments lower that metal by about 8 meV per Sr atom).", "Our list of phases has no other structure of this formula, so none was compared."], "caution": "Some of these results are doubtful; see the notes after them.", "values": {"formation_energy_eV_per_atom": 0.002, "energy_above_hull_meV_per_atom": 7, "cohesive_energy_eV_per_atom": 1.8, "band_gap_eV": 0.0, "states_at_fermi_level_per_eV_per_atom": 0.73, "unenhanced_sommerfeld_coefficient_mJ_per_K2_per_mol_of_atoms": 1.73, "density_g_per_cm3": 2.59, "volume_Å3_per_atom": 57.76, "magnetic_order": "ferromagnetic", "kind_of_order_is_decided_in_this_method": true, "net_moment_μB_per_formula_unit": 3.76, "dimensions_of_bonding": 3, "is_polar": false, "nearest_neighbours_Å": {"Sr–Sr": 4.32, "Ba–Sr": 4.33}, "neighbours": {"Ba": "12 Sr (4 at 4.33 and 8 at 4.41 Å) [cuboctahedron]", "Sr1": "4 Ba at 4.33 Å and 8 Sr at 4.41 Å [cuboctahedron]", "Sr2, Sr3, Sr4, Sr5, Sr6 and Sr8": "12 Sr at 4.32 to 4.33 Å [cuboctahedron]", "Sr7": "10 Sr (8 at 4.33 and 2 at 4.41 Å) and 2 Ba at 4.41 Å [cuboctahedron]"}, "lowest_mixture_of_other_formulas": [{"formula": "BaSr17", "space_group": "C2/m", "share_of_atoms": 0.9, "formation_energy_eV_per_atom": -0.006, "structure_is_by_analogy": true}, {"formula": "Sr", "share_of_atoms": 0.1}], "energy_above_that_mixture_meV_per_atom": 7}, "structure": {"cell": {"a": 6.125, "c": 30.788}, "sites": [["Ba", "1a", 0, 0, 0], ["Sr", "1c", 0.5, 0.5, 0], ["Sr", "2e", 0, 0.5, 0.5], ["Sr", "2g", 0, 0, 0.2026], ["Sr", "2g", 0, 0, 0.401], ["Sr", "2h", 0.5, 0.5, 0.2028], ["Sr", "2h", 0.5, 0.5, 0.401], ["Sr", "4i", 0, 0.5, 0.1032], ["Sr", "4i", 0, 0.5, 0.3019]], "relaxed_in": "r²SCAN", "before_relaxation": {"source": "a guess, made by putting other elements into another crystal's structure, and relaxing or resizing it with learned potentials", "space_group": "P4/mmm", "cell": {"a": 6.081, "c": 30.807}, "sites": [["Ba", "1a", 0, 0, 0], ["Sr", "1c", 0.5, 0.5, 0], ["Sr", "2e", 0, 0.5, 0.5], ["Sr", "2g", 0, 0, 0.202], ["Sr", "2g", 0, 0, 0.4008], ["Sr", "2h", 0.5, 0.5, 0.2023], ["Sr", "2h", 0.5, 0.5, 0.4007], ["Sr", "4i", 0, 0.5, 0.1025], ["Sr", "4i", 0, 0.5, 0.3015]]}}, "notes_on_the_results": {"notes": ["The relaxed crystal is itself among the listed phases, one built by analogy with a form of BaSr₁₅Ca₄.", "DFT often gives a metal weak moments that the real one lacks, so this one's may not be real."]}, "run_times": {"relaxation_and_ground_state": ["The learned potential PET-MAD, first guess at the structure, which DFT may not use (20 atoms): 12 s on 4 vCPUs (AMD EPYC).", "r²SCAN single point, 2 runs (20 atoms): 20 s (32 k-points, light settings) and 99 s (16 k-points, spin-polarised) on 4 vCPUs (AMD EPYC).", "r²SCAN single point, 11 runs (20 atoms, 32 k-points, spin-polarised, light settings): 20 to 62 s each on 16 vCPUs, summing to 6.3 min.", "r²SCAN relaxation, 5 runs (20 atoms): from 23 s (36 k-points, 6 steps) to 3.9 min (256 k-points, spin-polarised, 4 steps) on 16 vCPUs (AMD EPYC), summing to 7.8 min.", "r²SCAN single point with band energies (20 atoms, 256 k-points, bands at 40 k-points, spin-polarised): 3.5 min on 16 vCPUs (AMD EPYC).", "Together these used 4.8 vCPU-hours."]}}